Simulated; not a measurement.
{"property": "how strain changes a point defect's energies", "host": "germanium", "formula": "Ge", "defect": "N on a site of Ge paired with N on a site of Ge", "symbol": "N_Ge–N_Ge", "method": "Plane-wave PAW DFT, in a supercell of 256 sites with one k-point away from Γ, Gaussian smearing of 0.01 eV and no symmetry, at 0 K and without vibrations, dispersion or spin–orbit coupling. Each charge starts from its own lowest site, structure and spin, which a search of many sites, rebonded shapes and random moves had found in r²SCAN and HSE06, without strain and with an older build. HSE06 relaxed the atoms to 0.005 eV/Å without strain, and to 0.01 at each strain of the series. DD-r²SCAN and r²SCAN each moved the atoms again, without strain. Each method has its own lattice and elastic constants, and its cutoff's middle is 510 eV in HSE06, 570 eV in DD-r²SCAN and 570 eV in r²SCAN. DD-r²SCAN is a dielectric-dependent global hybrid on r²SCAN, whose 5.8% of exact exchange is the inverse of r²SCAN's optical permittivity. Each relaxed cell was searched for lower electronic states. A strained one starts from the unstrained structure and magnetic order, so another form may come lower under strain. Dipoles come from the stress less the perfect supercell's, averaged over the defect's own symmetry.", "known_error": "Against measurements, and as a share of their mean size, HSE06 missed the volumes of 12 dopants in Si, Ge, GaAs and diamond by 20% on average, the pressure shifts of 16 levels in Si, Ge, GaAs and InP by 19%, and the traceless dipoles of 6 defects in Si and diamond by 26%, with every clear sign right. Most of those levels' shifts are largely the band's own. No other host was checked, and so no oxide or nitride.", "definitions": "Strain and stress are positive in tension. The conventional cell's a lies along x and its b in the plane of x and y, and tensors are listed as xx, yy, zz, yz, xz and xy. The elastic dipole is minus the formation energy's slope in the strain, with the atoms' chemical potentials fixed. The relaxation volume is that energy's slope in the pressure, where 1 Å³ is 6.24 meV/GPa. It's the crystal's change of volume at a fixed number of sites. An atom's listed neighbours are only its nearest, and may leave out bonds that are over about a tenth longer. Germanium's gap and conduction edge are taken at L, as in the real crystal, though a method can put Γ lower. Under biaxial strain the crystal is a film on the named plane with a free face, and under uniaxial stress a bar along the named direction with free sides, both by linear elasticity. Slopes are for the printed orientation under each equivalent plane or direction. The series takes at each sign the one that lowers the energy most, as if the defect could turn.", "notes": ["In this host relaxation volumes, and the slopes that follow from them, depend on the supercell's size. In r²SCAN a larger supercell changed 9 of 13 tested states' relaxation volumes in this host by 12 to 36%."], "host_crystal": {"space_group": "Fd-3m", "a_b_c_Å": {"HSE06": [5.686, 5.686, 5.686], "DD-r²SCAN": [5.667, 5.667, 5.667], "r²SCAN": [5.676, 5.676, 5.676]}, "volume_per_atom_Å3": {"HSE06": 22.98, "DD-r²SCAN": 22.75, "r²SCAN": 22.86}, "bulk_modulus_GPa": {"HSE06": 72, "DD-r²SCAN": 74, "r²SCAN": 72}, "elastic_constants_in_HSE06_GPa": {"C11": 128, "C12": 44, "C44": 68}, "band_gap_eV": {"HSE06": 0.74, "DD-r²SCAN": 0.67, "r²SCAN": 0.43}, "gap_under_pressure_meV_per_GPa": {"HSE06": 51.2, "DD-r²SCAN": 48.4, "r²SCAN": 46.5}}, "states": [{"charge": 0, "net_spin_μB": 0, "structure_in_HSE06": {"point_group_within_0.04_Å": "-3m", "in_words": "One N has 3 Ge at 1.94 Å, and lies 0.60 Å from a site of Ge, which in the perfect crystal has 4 neighbours at a mean 2.46 Å. A second has the same distances. The host's other largest moves are Ge by 0.41 Å, Ge by 0.41 Å, Ge by 0.41 Å and Ge by 0.41 Å.", "nearest_atoms_Å": ["N -1.06 -1.06 1.06", "N 1.06 1.06 -1.06", "Ge -0.34 2.01 -2.01", "Ge 2.01 2.01 0.34", "Ge 2.01 -0.34 -2.01", "Ge -2.01 0.34 2.01", "Ge -2.01 -2.01 -0.34", "Ge 0.34 -2.01 2.01"]}, "Bader_charges_and_volumes_in_HSE06": "N -1.51 e and 18.1 Å³; N -1.51 e and 18.1 Å³", "elastic_dipole_eV": {"HSE06": [-17.8, -17.8, -17.8, -10.0, -10.0, 10.0], "DD-r²SCAN": [-17.4, -17.4, -17.4, -9.8, -9.8, 9.8], "r²SCAN": [-16.9, -16.9, -16.9, -9.5, -9.5, 9.5]}, "relaxation_volume_Å3": {"HSE06": -39.5, "DD-r²SCAN": -37.9, "r²SCAN": -37.7}, "slopes_of_the_formation_energy": {"meV_per_%_of_biaxial_strain": {"(0 0 1), (0 1 0), (1 0 0)": {"HSE06": 232, "DD-r²SCAN": 227, "r²SCAN": 220}}, "meV_per_%_of_strain_under_uniaxial_stress": {"[1 1 0], [1 0 -1], [0 1 -1]": {"HSE06": 11, "DD-r²SCAN": 11, "r²SCAN": 11}, "[1 -1 0], [0 1 1], [1 0 1]": {"HSE06": 216, "DD-r²SCAN": 211, "r²SCAN": 205}}}}], "agreement_of_the_methods": "Each of the defect's volumes and slopes has 3 methods. Of the 4 that aren't close to zero, they agree on every sign, and their range is a median 5% of the largest size.", "series_in_HSE06": {"hydrostatic_pressure": {"volume_change_%": [-1.5, 0.0, 1.5], "pressure_GPa": [1.12, 0.0, -1.04], "band_gap_eV": [0.796, 0.74, 0.686], "charge_0": {"change_in_formation_energy_meV": [-275, 0, 259], "mean_distance_from_N_to_its_3_nearest_Ge_Å": [1.933, 1.939, 1.945]}}, "biaxial_strain_on_(0 0 1)_unless_another_is_named": {"strain_%": [-2.0, -1.0, 0.0, 1.0, 2.0], "stress_GPa": [-3.05, -1.47, 0.0, 1.36, 2.62], "volume_change_per_unit_strain": 1.3, "band_gap_eV": [0.714, 0.735, 0.74, 0.598, 0.45], "charge_0": {"change_in_formation_energy_meV": [-513, -244, 0, 221, 420], "mean_distance_from_N_to_its_3_nearest_Ge_Å": [1.928, 1.933, 1.939, 1.944, 1.949]}}, "uniaxial_stress_along_[1 1 0]_unless_another_is_named": {"strain_%": [-1.0, 0.0, 1.0], "stress_GPa": [-1.42, 0.0, 1.35], "volume_change_per_unit_strain": 0.64, "band_gap_eV": [0.639, 0.74, 0.615], "charge_0": {"direction": ["[1 -1 0]", null, "[1 1 0]"], "change_in_formation_energy_meV": [-221, 0, 6], "mean_distance_from_N_to_its_3_nearest_Ge_Å": [1.935, 1.939, 1.94]}}}, "run_times": ["HSE06 relaxation and search for lower states of the perfect supercell, in the DFT code (256 atoms): 115 s on one H200.", "HSE06 relaxation and search for lower states, in the DFT code (256 atoms): 130 s on one H100.", "HSE06 relaxations and searches for lower states under strain of the perfect supercell, in the DFT code (256 atoms): 223 s on one H100.", "HSE06 relaxations and searches for lower states under strain of the perfect supercell, in the DFT code, 3 runs (256 atoms): 217 to 415 s each on one H200.", "HSE06 relaxations and searches for lower states under strain, in the DFT code (256 atoms): 1,051 s on one H100.", "DD-r²SCAN relaxation and search for lower states of the perfect supercell, in the DFT code (256 atoms): 132 s on one H200.", "DD-r²SCAN relaxation and search for lower states, in the DFT code (256 atoms): 160 s on one H100.", "r²SCAN relaxation and search for lower states of the perfect supercell, in the DFT code (256 atoms): 295 s on 32 vCPUs (AMD EPYC).", "r²SCAN relaxation and search for lower states, in the DFT code (256 atoms): 789 s on 32 vCPUs (AMD EPYC 9755)."]}